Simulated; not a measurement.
{"property": "nucleation of a metal on a surface: a small cluster, flat against heaped", "metal": "Mo", "atoms": 6, "substrate": "fluorinated α-Al₂O₃(0001), with 15.3 bridging F per nm²", "series": ["Mo clusters on fluorinated α-Al₂O₃(0001), with 15.3 bridging F per nm², by the number of atoms", "Clusters of 6 atoms on fluorinated α-Al₂O₃(0001), with 15.3 bridging F per nm², by the metal", "Clusters of 6 Mo atoms, by the substrate"], "slab": "The slab was cut from the bulk crystal, with 4 Al–O₃–Al layers, of which the lowest is held. Each outer Al and its three O were replaced by three F. Its back has the same ending, which is held too. Its cell has 126 atoms.", "method": "Plane-wave PAW DFT, with a dipole correction, a 2×2 k-mesh and 0.03 eV of Gaussian smearing, from which the energies are extrapolated to none. r²SCAN+rVV10 (cutoff 570 eV) chose the structures. PBEsol (510 eV) and rev-vdW-DF2 (510 eV) relaxed those again wherever they give a value, with no wider search. All are on r²SCAN+rVV10's lattice. HSE06+D3(BJ) (510 eV) gives single points on r²SCAN+rVV10's structures. In the DFT code each final energy had a search for lower electronic states with collinear spins, which doesn't try every magnetic order. There is no spin–orbit, zero-point or thermal term, and no vibrations were calculated. The free atom is in each method's lowest state, which needn't be the real atom's.", "search": "The learned potentials PET-MAD-S v1.6.0 and PET-OMat-S v1.0.0 (with D3) and a third one relaxed 506 random, grown and altered starts, and any that split or came within 4.3 Å of its periodic image was dropped. r²SCAN+rVV10 at 450 eV on a 1×1 k-mesh shifted off Γ began to relax 17 of their low structures, and went on with 10, of which 2 had the full settings. A potential also chose some of the relaxations' steps, but every structure here ends on DFT's own forces (at most 0.06 eV/Å, or 0.08 in the other relaxed methods).", "definitions": "A cluster is heaped if an atom sits on top of others, or stands over 1.2 Å above one and clearly further from the slab, so an upright one counts. Any other is called flat, and can be tilted, puckered or even three-dimensional. Either may be a saddle. One under which a bond of the slab has parted counts apart, as reacted. Reactions, alloying and defects weren't searched for. But for their difference, the energies are of the lower of flat and heaped, and a positive binding is a gain.", "known_errors": "This method missed our own marks against measurements. In r²SCAN+rVV10, dimers' binding on metals had a median error of 47% (0.09 eV; always guessing the measured median gives 34%), too strong in 6 of 14, with the right sign in 10 of 11 changes over 0.1 eV. Lone atoms' binding, nearly all on metals, had a median error of 26% (0.53 eV; always guessing the measured median gives 15%), too strong in 21 of 26, with the right sign in 48 of 62 changes over 0.1 eV. Whether the flat cluster of six is the lower gave the observed wetting in 50 of 59 pairs, and wrongly said 'wets' in 9 and 'does not wet' in 0, while guessing that metals alone are wetted gets 50. No nitride, silica or passivated face was among these. A search of twice the effort from another seed, on 25 random pairs of this sort, ended over 0.1 eV lower for 8 of 129 structures and as much higher for 1 (by at most 1.2 eV, or 11% of that one's binding against free atoms). It found 6 forms that the first hadn't, and missed 3. With a denser mesh (and a metal one layer thicker) or a wider sheet, the binding per atom of 12 clusters of four against free atoms moved by at most 0.09 eV (2%). Heaped less flat moved by at most 0.11 eV (10% of its mean size), but for one case whose new search missed the lowest heap, by 2.0 eV.", "doubts": ["Some of these results are doubtful; see the notes after them."], "energies_eV": {"binding per atom, against lone adatoms": {"r²SCAN+rVV10": 2.51, "PBEsol": 3.83, "rev-vdW-DF2": 3.48, "HSE06+D3(BJ)": 2.16}, "binding of the last atom, against a lone adatom": {"r²SCAN+rVV10": 4.11, "PBEsol": 5.54, "rev-vdW-DF2": 4.99}, "energy per atom over the bulk metal": {"r²SCAN+rVV10": 3.33, "PBEsol": 3.28, "rev-vdW-DF2": 3.14}, "binding per atom, against free atoms": {"r²SCAN+rVV10": 2.66, "PBEsol": 3.84, "rev-vdW-DF2": 3.62, "HSE06+D3(BJ)": 2.48}, "binding against two clusters, of 4 and 2 atoms": {"r²SCAN+rVV10": 5.07, "PBEsol": 5.97, "rev-vdW-DF2": 5.17, "HSE06+D3(BJ)": 4.26}, "binding against two clusters, of 3 and 3 atoms": {"r²SCAN+rVV10": 6.87, "PBEsol": 7.8, "rev-vdW-DF2": 6.91}}, "agreement_on_the_sign": {"binding per atom, against lone adatoms": "all 4 methods agree"}, "forms_not_found": {"flat": "Of the flat structures that r²SCAN+rVV10 followed, 7 became heaped."}, "structures_in_r²SCAN+rVV10": {"surface_cell_ang": [[12.58, 0.0], [-6.29, 10.89]], "heaped": {"shape": "three-dimensional", "raised_atoms": 4, "distances_between_neighbours_ang": [2.15, 2.29, 2.3, 2.3, 2.31, 2.46, 2.49, 2.67, 2.68, 2.69, 2.71, 2.77], "each_atom's_nearest_in_the_slab_ang": ["F 3.78", "F 2.53", "F 4.81", "F 4.88", "F 2.57", "F 5.02"], "heights_over_the_clean_slab's_highest_atom_but_H_ang": [3.72, 2.47, 4.81, 4.69, 2.53, 4.9], "largest_move_of_a_slab_atom_but_H_ang": 0.06, "bader_charge_e": 0.13, "atoms'_Hirshfeld_moments_muB": [0.0, 0.0, 0.0, 0.0, 0.0, 0.0], "moment_of_the_cell_muB": 0.0, "highest_filled_and_lowest_empty_level_on_the_mesh_from_the_vacuum_eV": [-3.42, -2.41], "binding_within_the_cluster_lifted_off_and_frozen_eV": 15.21, "binding_of_that_frozen_cluster_to_the_slab_eV": 0.75, "distance_to_its_periodic_image_ang": 9.8, "atoms_from_its_middle_ang": ["Mo 0.09 1.74 -0.13", "Mo 1.03 -0.45 -1.38", "Mo 1.42 0.19 0.96", "Mo -0.09 -1.53 0.84", "Mo -1.11 -0.32 -1.33", "Mo -1.34 0.38 1.05"], "nearest_slab_atoms_ang": ["F 1.72 -0.32 -3.81", "F -1.40 -0.81 -3.83", "F 0.66 -2.59 -3.87"]}}, "states_in_HSE06+D3(BJ)": {"heaped": {"moment_of_the_cell_muB": 0.0, "highest_filled_and_lowest_empty_level_on_the_mesh_from_the_vacuum_eV": [-3.61, -2.17]}, "clean slab": {"band_edges_from_the_vacuum_on_a_3x3_mesh_through_Gamma_eV": [-10.19, -1.5]}}, "lone_adatom": {"binding_against_the_free_atom_eV": {"r²SCAN+rVV10": 0.15, "PBEsol": 0.01, "rev-vdW-DF2": 0.14, "HSE06+D3(BJ)": 0.31}, "in_r²SCAN+rVV10": {"each_atom's_nearest_in_the_slab_ang": ["F 3.53"], "heights_over_the_clean_slab's_highest_atom_but_H_ang": [3.05], "largest_move_of_a_slab_atom_but_H_ang": 0.0, "bader_charge_e": 0.05, "atoms'_Hirshfeld_moments_muB": [5.9], "moment_of_the_cell_muB": 6.0, "highest_filled_and_lowest_empty_level_on_the_mesh_from_the_vacuum_eV": [-4.75, -1.79]}}, "free_atom's_unpaired_electrons": {"r²SCAN+rVV10": 6.0, "PBEsol": 6.0, "rev-vdW-DF2": 6.0, "HSE06+D3(BJ)": 6.0}, "bulk_metal_cohesive_energy_eV": {"r²SCAN+rVV10": 5.99, "PBEsol": 7.12, "rev-vdW-DF2": 6.76}, "clean_slab_in_r²SCAN+rVV10": {"band_edges_from_the_vacuum_on_a_3x3_mesh_through_Gamma_eV": [-9.32, -1.61]}, "other_runs": "Those of the lone adatom, the clean slab and the other references are in this pair's record of two atoms, and each smaller cluster's in its own.", "notes_on_the_results": {"doubts": ["With 5 Mo a reacted structure lies lower in r²SCAN+rVV10, so the intact ones that the energies use are only metastable."]}, "run_times": ["relaxations with a learned potential, and not DFT, 5 runs (132 atoms): 1 to 48 s each on one shared H100.", "search for a cluster's structures on the learned potential PET-MAD-S v1.6.0 (132 atoms): 1,086 s on 8 vCPUs (Intel Xeon).", "search for a cluster's structures on the learned potential PET-OMat-S v1.0.0 (132 atoms): 567 s on 8 vCPUs (Intel Xeon).", "r²SCAN+rVV10 points of a first look at a cluster, in the DFT code, 7 runs (132 atoms): 485 to 1,014 s each on 8 vCPUs (AMD EPYC 9755).", "r²SCAN+rVV10 points of a first look at a cluster (first steps chosen on PET-MAD-S v1.6.0, corrected to them), in the DFT code, 3 runs (132 atoms): 849 to 1,362 s each on 8 vCPUs (AMD EPYC 9755).", "r²SCAN+rVV10 points of a first look at a cluster (first steps chosen on PET-OMat-S v1.0.0, corrected to them), in the DFT code, 7 runs (132 atoms): 616 to 934 s each on 8 vCPUs (AMD EPYC 9755).", "r²SCAN+rVV10 points that relax a cluster (first steps chosen on PET-MAD-S v1.6.0, corrected to them), in the DFT code (132 atoms): 1,439 s on 8 vCPUs (AMD EPYC 9755).", "r²SCAN+rVV10 points that relax a cluster, in the DFT code, 5 runs (132 atoms): 125 to 2,001 s each on 8 vCPUs (AMD EPYC 9755).", "r²SCAN+rVV10 points that relax a cluster, with the search for lower states, in the DFT code, 2 runs (132 atoms): 518 to 796 s each on 16 vCPUs (AMD EPYC, Intel Xeon).", "r²SCAN+rVV10 points that relax a cluster (first steps chosen on PET-OMat-S v1.0.0, corrected to them), in the DFT code, 4 runs (132 atoms): 755 to 1,404 s each on 8 vCPUs (AMD EPYC, AMD EPYC 9755).", "PBEsol points that relax a cluster, with the search for lower states, in the DFT code (132 atoms): 412 s on 16 vCPUs (Intel Xeon).", "rev-vdW-DF2 points that relax a cluster, with the search for lower states, in the DFT code (132 atoms): 555 s on 16 vCPUs (AMD EPYC 9755).", "HSE06+D3(BJ) single point of a cluster on its slab, with the search for lower states, in the DFT code (132 atoms): 2,395 s on 32 vCPUs (AMD EPYC).", "r²SCAN+rVV10 single points of a cluster lifted off its slab, with the search for lower states, in the DFT code (6 atoms): 205 s on 8 vCPUs (AMD EPYC 9755)."]}